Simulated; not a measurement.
{"property": "nucleation of a metal on a surface: a small cluster, flat against heaped", "metal": "Bi", "atoms": 6, "substrate": "bare α-Al₂O₃(0001)", "series": ["Bi clusters on bare α-Al₂O₃(0001), by the number of atoms", "Clusters of 6 atoms on bare α-Al₂O₃(0001), by the metal", "Clusters of 6 Bi atoms, by the substrate"], "slab": "The slab was cut from the bulk crystal, with 4 Al–O₃–Al layers, of which the lowest is held. Its back is bare and relaxed. Its cell has 140 atoms.", "method": "Plane-wave PAW DFT, with a dipole correction, a 2×2 k-mesh and 0.03 eV of Gaussian smearing, from which the energies are extrapolated to none. r²SCAN+rVV10 (cutoff 570 eV) chose the structures. PBEsol (510 eV) and rev-vdW-DF2 (510 eV) relaxed those again wherever they give a value, with no wider search. All are on r²SCAN+rVV10's lattice. HSE06+D3(BJ) (510 eV) gives single points on r²SCAN+rVV10's structures. In the DFT code each final energy had a search for lower electronic states with collinear spins, which doesn't try every magnetic order. There is no spin–orbit, zero-point or thermal term, and no vibrations were calculated. The free atom is in each method's lowest state, which needn't be the real atom's.", "search": "The learned potentials PET-MAD-S v1.6.0 and PET-OMat-S v1.0.0 (with D3) and a third one relaxed 530 random, grown and altered starts, and any that split or came within 4.3 Å of its periodic image was dropped. r²SCAN+rVV10 at 450 eV on a 1×1 k-mesh shifted off Γ began to relax 22 of their low structures, and went on with 8, of which 4 had the full settings. A potential also chose some of the relaxations' steps, but every structure here ends on DFT's own forces (at most 0.06 eV/Å, or 0.08 in the other relaxed methods).", "definitions": "A cluster is heaped if an atom sits on top of others, or stands over 1.2 Å above one and clearly further from the slab, so an upright one counts. Any other is called flat, and can be tilted, puckered or even three-dimensional. Either may be a saddle. One under which a bond of the slab has parted counts apart, as reacted. Reactions, alloying and defects weren't searched for. But for their difference, the energies are of the lower of flat and heaped, and a positive binding is a gain.", "known_errors": "This method missed our own marks against measurements. In r²SCAN+rVV10, dimers' binding on metals had a median error of 47% (0.09 eV; always guessing the measured median gives 34%), too strong in 6 of 14, with the right sign in 10 of 11 changes over 0.1 eV. Lone atoms' binding, nearly all on metals, had a median error of 26% (0.53 eV; always guessing the measured median gives 15%), too strong in 21 of 26, with the right sign in 48 of 62 changes over 0.1 eV. Whether the flat cluster of six is the lower gave the observed wetting in 50 of 59 pairs, and wrongly said 'wets' in 9 and 'does not wet' in 0, while guessing that metals alone are wetted gets 50. No nitride, silica or passivated face was among these. A search of twice the effort from another seed, on 25 random pairs of this sort, ended over 0.1 eV lower for 8 of 129 structures and as much higher for 1 (by at most 1.2 eV, or 11% of that one's binding against free atoms). It found 6 forms that the first hadn't, and missed 3. With a denser mesh (and a metal one layer thicker) or a wider sheet, the binding per atom of 12 clusters of four against free atoms moved by at most 0.09 eV (2%). Heaped less flat moved by at most 0.11 eV (10% of its mean size), but for one case whose new search missed the lowest heap, by 2.0 eV.", "note": "Its flat form's atoms differ in height by 1.2 Å, so that form isn't a level layer.", "energies_eV": {"heaped less flat, for the whole cluster (positive if flat is lower)": {"r²SCAN+rVV10": -0.58, "PBEsol": -0.76, "rev-vdW-DF2": -0.47, "HSE06+D3(BJ)": -0.52}, "binding per atom, against lone adatoms": {"r²SCAN+rVV10": 1.36, "PBEsol": 1.6, "rev-vdW-DF2": 1.4, "HSE06+D3(BJ)": 1.47}, "binding of the last atom, against a lone adatom": {"r²SCAN+rVV10": 1.65, "PBEsol": 2.04, "rev-vdW-DF2": 1.77}, "binding per atom, against free atoms": {"r²SCAN+rVV10": 2.26, "PBEsol": 2.6, "rev-vdW-DF2": 2.5, "HSE06+D3(BJ)": 2.52}, "binding against two clusters, of 4 and 2 atoms": {"r²SCAN+rVV10": 0.8, "PBEsol": 0.9, "rev-vdW-DF2": 0.74, "HSE06+D3(BJ)": 0.91}, "binding against two clusters, of 3 and 3 atoms": {"r²SCAN+rVV10": 0.9, "PBEsol": 1.27, "rev-vdW-DF2": 1.02}}, "agreement_on_the_sign": {"heaped less flat, for the whole cluster (positive if flat is lower)": "all 4 methods agree", "binding per atom, against lone adatoms": "all 4 methods agree"}, "structures_in_r²SCAN+rVV10": {"surface_cell_ang": [[12.58, 0.0], [-6.29, 10.89]], "flat": {"shape": "three-dimensional", "raised_atoms": 0, "distances_between_neighbours_ang": [2.85, 2.86, 3.03, 3.13, 3.13, 3.15, 3.35, 3.64], "each_atom's_nearest_in_the_slab_ang": ["O 3.54", "Al 2.84", "Al 2.79", "O 2.42, O 2.56", "Al 2.94", "O 2.38"], "heights_over_the_clean_slab's_highest_atom_but_H_ang": [3.06, 3.22, 3.14, 1.99, 3.19, 2.08], "largest_move_of_a_slab_atom_but_H_ang": 0.81, "bader_charge_e": 0.15, "atoms'_Hirshfeld_moments_muB": [0.0, 0.0, 0.0, 0.0, 0.0, 0.0], "moment_of_the_cell_muB": 0.0, "highest_filled_and_lowest_empty_level_on_the_mesh_from_the_vacuum_eV": [-4.78, -3.97], "binding_within_the_cluster_lifted_off_and_frozen_eV": 9.24, "binding_of_that_frozen_cluster_to_the_slab_eV": 3.71, "distance_to_its_periodic_image_ang": 6.3, "atoms_from_its_middle_ang": ["Bi 0.13 3.17 0.28", "Bi -2.54 2.19 0.44", "Bi 1.92 0.72 0.36", "Bi -0.86 -0.17 -0.79", "Bi 1.96 -2.63 0.41", "Bi -0.60 -3.28 -0.70"], "nearest_slab_atoms_ang": ["O -0.24 -2.51 -2.92", "O -2.00 -0.30 -2.92", "O 0.53 0.14 -2.92", "Al 1.87 1.20 -2.38", "O -1.13 -4.93 -2.93", "Al -2.66 2.78 -2.34", "Al 2.71 -3.43 -2.31", "O -1.14 2.15 -2.93", "O 1.46 -4.50 -2.94", "O -3.05 -2.98 -2.95"]}, "heaped": {"shape": "three-dimensional", "raised_atoms": 2, "distances_between_neighbours_ang": [3.01, 3.03, 3.04, 3.04, 3.05, 3.06, 3.06, 3.1, 3.11], "each_atom's_nearest_in_the_slab_ang": ["Al 5.26", "O 2.89, Al 3.25, O 3.28", "Al 5.26", "Al 3.00, O 3.43", "Al 2.98, O 3.33", "O 2.81"], "heights_over_the_clean_slab's_highest_atom_but_H_ang": [5.39, 2.58, 5.41, 3.08, 3.1, 2.55], "largest_move_of_a_slab_atom_but_H_ang": 0.61, "bader_charge_e": 0.18, "atoms'_Hirshfeld_moments_muB": [0.0, 0.0, 0.0, 0.0, 0.0, 0.0], "moment_of_the_cell_muB": 0.0, "highest_filled_and_lowest_empty_level_on_the_mesh_from_the_vacuum_eV": [-4.72, -3.38], "binding_within_the_cluster_lifted_off_and_frozen_eV": 11.51, "binding_of_that_frozen_cluster_to_the_slab_eV": 2.02, "distance_to_its_periodic_image_ang": 8.3, "atoms_from_its_middle_ang": ["Bi 0.02 -1.57 1.71", "Bi -1.65 1.27 -1.11", "Bi -0.56 1.42 1.72", "Bi 1.91 -1.19 -0.60", "Bi 1.37 1.81 -0.59", "Bi -1.09 -1.74 -1.13"], "nearest_slab_atoms_ang": ["O -1.62 -1.29 -3.86", "O -0.85 1.34 -3.88", "Al 0.42 2.38 -3.35", "Al 1.31 -2.25 -3.35", "O -3.43 0.93 -3.84", "O 0.05 -3.31 -3.83", "O 1.95 1.80 -3.86"]}}, "states_in_HSE06+D3(BJ)": {"flat": {"moment_of_the_cell_muB": 0.0, "highest_filled_and_lowest_empty_level_on_the_mesh_from_the_vacuum_eV": [-4.86, -3.74]}, "heaped": {"moment_of_the_cell_muB": 0.0, "highest_filled_and_lowest_empty_level_on_the_mesh_from_the_vacuum_eV": [-4.91, -3.18]}, "clean slab": {"band_edges_from_the_vacuum_on_a_3x3_mesh_through_Gamma_eV": [-7.36, -1.19]}, "D3's_part_of_heaped_less_flat_which_can_jump_with_coordination_eV": 0.61}, "lone_adatom": {"binding_against_the_free_atom_eV": {"r²SCAN+rVV10": 0.89, "PBEsol": 1.0, "rev-vdW-DF2": 1.1, "HSE06+D3(BJ)": 1.04}, "in_r²SCAN+rVV10": {"each_atom's_nearest_in_the_slab_ang": ["O 2.29"], "heights_over_the_clean_slab's_highest_atom_but_H_ang": [2.11], "largest_move_of_a_slab_atom_but_H_ang": 0.41, "bader_charge_e": 0.03, "atoms'_Hirshfeld_moments_muB": [0.9], "moment_of_the_cell_muB": 1.0, "highest_filled_and_lowest_empty_level_on_the_mesh_from_the_vacuum_eV": [-4.85, -3.03]}}, "free_atom's_unpaired_electrons": {"r²SCAN+rVV10": 3.0, "PBEsol": 3.0, "rev-vdW-DF2": 3.0, "HSE06+D3(BJ)": 3.0}, "clean_slab_in_r²SCAN+rVV10": {"band_edges_from_the_vacuum_on_a_3x3_mesh_through_Gamma_eV": [-6.64, -1.28]}, "other_runs": "Those of the lone adatom, the clean slab and the other references are in this pair's record of two atoms, and each smaller cluster's in its own.", "run_times": ["relaxations with a learned potential, and not DFT, 5 runs (146 atoms): 2 to 25 s each on one shared H100.", "search for a cluster's structures on the learned potential PET-MAD-S v1.6.0 (146 atoms): 856 s on 8 vCPUs (AMD EPYC).", "search for a cluster's structures on the learned potential PET-OMat-S v1.0.0 (146 atoms): 993 s on 8 vCPUs (AMD EPYC).", "r²SCAN+rVV10 points of a first look at a cluster, in the DFT code, 8 runs (146 atoms): 101 to 368 s each on 8 vCPUs (AMD EPYC, AMD EPYC 9755, Intel Xeon).", "r²SCAN+rVV10 points of a first look at a cluster (first steps chosen on PET-MAD-S v1.6.0, corrected to them), in the DFT code, 7 runs (146 atoms): 118 to 395 s each on 8 vCPUs (AMD EPYC, Intel Xeon).", "r²SCAN+rVV10 points of a first look at a cluster (first steps chosen on PET-OMat-S v1.0.0, corrected to them), in the DFT code, 7 runs (146 atoms): 142 to 413 s each on 8 vCPUs (AMD EPYC, AMD EPYC 9755, Intel Xeon).", "r²SCAN+rVV10 points that relax a cluster (first steps chosen on PET-OMat-S v1.0.0, corrected to them), in the DFT code, 2 runs (146 atoms): 189 to 654 s each on 8 vCPUs (AMD EPYC, Intel Xeon).", "r²SCAN+rVV10 points that relax a cluster, in the DFT code, 3 runs (146 atoms): 38 to 72 s each on 8 vCPUs (AMD EPYC).", "r²SCAN+rVV10 points that relax a cluster (first steps chosen on PET-MAD-S v1.6.0, corrected to them), in the DFT code, 2 runs (146 atoms): 65 to 72 s each on 8 vCPUs (AMD EPYC, Intel Xeon).", "r²SCAN+rVV10 points that relax a cluster, with the search for lower states, in the DFT code (146 atoms): 562 s on 16 vCPUs (Intel Xeon 6975P-C).", "r²SCAN+rVV10 points that relax a cluster, with the search for lower states (first steps chosen on PET-OMat-S v1.0.0, corrected to them), in the DFT code (146 atoms): 243 s on 16 vCPUs (AMD EPYC).", "r²SCAN+rVV10 points that relax a cluster, with the search for lower states (first steps chosen on PET-MAD-S v1.6.0, corrected to them), in the DFT code, 2 runs (146 atoms): 338 to 512 s each on 16 vCPUs (AMD EPYC, Intel Xeon).", "PBEsol points that relax a cluster, with the search for lower states, in the DFT code (146 atoms): 418 s on 16 vCPUs (Intel Xeon).", "rev-vdW-DF2 points that relax a cluster, with the search for lower states, in the DFT code (146 atoms): 606 s on 16 vCPUs (Intel Xeon).", "HSE06+D3(BJ) single point of a cluster on its slab, with the search for lower states, in the DFT code, 2 runs (146 atoms): 1,178 to 1,421 s each on 32 vCPUs (Intel Xeon).", "r²SCAN+rVV10 single points of a cluster lifted off its slab, with the search for lower states, in the DFT code, 2 runs (6 atoms): 232 to 515 s each on 8 vCPUs (AMD EPYC 9755).", "PBEsol points that relax a cluster, with the search for lower states (first steps chosen on PET-MAD-S v1.6.0, corrected to them), in the DFT code (146 atoms): 480 s on 16 vCPUs (Intel Xeon).", "rev-vdW-DF2 points that relax a cluster, with the search for lower states (first steps chosen on PET-MAD-S v1.6.0, corrected to them), in the DFT code (146 atoms): 203 s on 16 vCPUs (Intel Xeon)."]}